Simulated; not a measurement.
{"property": "how strain changes a point defect's energies", "host": "wurtzite AlN", "formula": "AlN", "defect": "Hf on a site of Al paired with Ti on a site of Al", "symbol": "Hf_Al–Ti_Al", "method": "Plane-wave PAW DFT, in a supercell of 300 sites with one k-point at Γ, Gaussian smearing of 0.01 eV and no symmetry, at 0 K and without vibrations, dispersion or spin–orbit coupling. Each charge starts from its own lowest site, structure and spin, which a search of many sites, rebonded shapes and random moves had found in r²SCAN and HSE06, without strain and with an older build. HSE06 relaxed the atoms to 0.005 eV/Å without strain, and to 0.01 at each strain of the series. DD-r²SCAN and r²SCAN each moved the atoms again, without strain. Each method has its own lattice and elastic constants, and its cutoff's middle is 510 eV in HSE06, 570 eV in DD-r²SCAN and 570 eV in r²SCAN. DD-r²SCAN is a dielectric-dependent global hybrid on r²SCAN, whose 23.6% of exact exchange is the inverse of r²SCAN's optical permittivity. G₀W₀ gives only the slope of the host's gap, on r²SCAN's orbitals and lattice and among 6×6×2 k-points, and warned that its gap or screening isn't converged. Each relaxed cell was searched for lower electronic states, with an open shell's net spin held. A strained one starts from the unstrained structure and magnetic order, so another form may come lower under strain. Dipoles come from the stress less the perfect supercell's, averaged over the defect's own symmetry. Charged formation energies have Kumagai and Oba's correction, with r²SCAN's static permittivity and its slope in the strain. Their dipoles take the band edge's own slope, in place of the program's estimated offset.", "known_error": "Against measurements, and as a share of their mean size, HSE06 missed the volumes of 12 dopants in Si, Ge, GaAs and diamond by 20% on average, the pressure shifts of 16 levels in Si, Ge, GaAs and InP by 19%, and the traceless dipoles of 6 defects in Si and diamond by 26%, with every clear sign right. Most of those levels' shifts are largely the band's own. No other host was checked, and so no oxide or nitride.", "definitions": "Strain and stress are positive in tension. The conventional cell's a lies along x and its b in the plane of x and y, and tensors are listed as xx, yy, zz, yz, xz and xy. The elastic dipole is minus the formation energy's slope in the strain, with the atoms' chemical potentials fixed. The relaxation volume is that energy's slope in the pressure, where 1 Å³ is 6.24 meV/GPa. It's the crystal's change of volume at a fixed number of sites. An atom's listed neighbours are only its nearest, and may leave out bonds that are over about a tenth longer. A charged defect's values depend on where its electrons go, and have the Fermi level tied to the valence band's top unless they name the conduction band. Where a strain splits either edge, dipoles and slopes take its mean, while the series takes the highest valence state and the lowest conduction one. Under biaxial strain the crystal is a film on the named plane with a free face, and under uniaxial stress a bar along the named direction with free sides, both by linear elasticity. Slopes are for the printed orientation under each equivalent plane or direction. The series takes at each sign the one that lowers the energy most, as if the defect could turn. Each charge is oriented and turned by itself, so the difference of two charges' printed slopes needn't be a level's. The values hold only for the printed form and its copies under the host's symmetry. Any form on an unlike site or along an unlike bond (basal instead of along c, or the reverse) wasn't strained, though it can lie close in energy and have slopes of the other sign.", "notes": ["At the charge -1: Another spin lay close in the search, so the spin is uncertain.", "By the search it can also take the charge +2, at which it wasn't strained."], "host_crystal": {"space_group": "P6_3mc", "a_b_c_Å": {"HSE06": [3.105, 3.105, 4.968], "DD-r²SCAN": [3.094, 3.094, 4.951], "r²SCAN": [3.107, 3.107, 4.979]}, "volume_per_atom_Å3": {"HSE06": 10.37, "DD-r²SCAN": 10.26, "r²SCAN": 10.41}, "bulk_modulus_GPa": {"HSE06": 212, "DD-r²SCAN": 220, "r²SCAN": 210}, "elastic_constants_in_HSE06_GPa": {"C11": 406, "C12": 140, "C13": 110, "C33": 381, "C44": 123, "C66": 133}, "band_gap_eV": {"HSE06": 5.62, "DD-r²SCAN": 6.79, "r²SCAN": 4.91}, "gap_under_pressure_meV_per_GPa": {"HSE06": 43.7, "DD-r²SCAN": 43.8, "r²SCAN": 42.1, "G₀W₀": 47.5}, "dipole_to_add_per_unit_charge_for_the_conduction_band_in_HSE06_eV": [12.2, 12.2, 4.4, 0.0, 0.0, 0.0]}, "states": [{"charge": 1, "net_spin_μB": 1, "structure_in_HSE06": {"point_group_within_0.04_Å": "m", "in_words": "One Ti has 4 N at 1.94 to 2.08 Å, and lies 0.19 Å from a site of Al, which in the perfect crystal has 4 neighbours at a mean 1.89 Å. One Hf has 4 N at 2.01 to 2.06 Å, and lies on a site of Al, which in the perfect crystal has 4 neighbours at a mean 1.89 Å. The largest moments, in μB, are 0.78 on Ti.", "nearest_atoms_Å": ["Hf 0.81 0.47 1.27", "Ti -0.81 -0.47 -1.27", "N -0.72 -2.35 -1.71", "N -2.40 0.55 -1.71", "N -0.89 -0.52 0.81", "N 2.51 -0.51 0.76", "N 0.81 2.43 0.76", "N 0.93 0.54 -1.63", "N 0.82 0.47 3.33"]}, "Bader_charges_and_volumes_in_HSE06": "Ti +1.85 e and 8.9 Å³; Hf +2.37 e and 11.3 Å³; the perfect host's Al +2.48 e and 3.7 Å³; the perfect host's N -2.48 e and 17.0 Å³", "elastic_dipole_eV": {"HSE06": [16.8, 17.9, 13.7, -0.7, -1.2, -0.9], "DD-r²SCAN": [17.8, 19.0, 14.2, -0.6, -1.1, -1.0], "r²SCAN": [16.4, 17.4, 13.8, -0.9, -1.6, -0.9]}, "relaxation_volume_Å3": {"HSE06": 12.1, "DD-r²SCAN": 12.2, "r²SCAN": 12.0}, "relaxation_volume_with_the_Fermi_level_at_the_conduction_band_Å3": {"HSE06": 19.1, "DD-r²SCAN": 19.2, "r²SCAN": 18.8}, "slopes_of_the_formation_energy": {"meV_per_%_of_biaxial_strain": {"(0 0 1)": {"HSE06": -268, "DD-r²SCAN": -288, "r²SCAN": -262}}, "meV_per_%_of_strain_under_uniaxial_stress": {"[1 0 0], [1 1 0]": {"HSE06": -88, "DD-r²SCAN": -95, "r²SCAN": -87}, "[0 1 0]": {"HSE06": -109, "DD-r²SCAN": -118, "r²SCAN": -107}}}}, {"charge": 0, "net_spin_μB": 2, "structure_in_HSE06": {"point_group_within_0.04_Å": "1", "in_words": "One Hf has 4 N at 2.02 to 2.09 Å and 1 Ti at 2.91 Å, and lies on a site of Al, which in the perfect crystal has 4 neighbours at a mean 1.89 Å. One Ti has 4 N at 1.99 to 2.10 Å, and lies 0.15 Å from a site of Al, which in the perfect crystal has 4 neighbours at a mean 1.89 Å. The host's other largest moves are N by 0.31 Å. The largest moments, in μB, are 1.17 on Ti and 0.28 on Hf.", "nearest_atoms_Å": ["Hf -0.75 -1.25 0.01", "Ti 0.75 1.25 -0.01", "N 2.46 0.42 -0.57", "N -1.05 0.63 -0.67", "N 0.89 -2.32 -0.60", "N -0.83 -1.32 2.06", "N 0.75 1.38 2.07", "N -2.48 -2.26 -0.56", "N 0.71 3.28 -0.56"]}, "Bader_charges_and_volumes_in_HSE06": "Hf +2.20 e and 11.9 Å³; Ti +1.60 e and 10.1 Å³", "elastic_dipole_eV": {"HSE06": [23.5, 18.8, 14.2, -0.1, 0.6, -2.9], "DD-r²SCAN": [24.7, 19.8, 15.2, 0.0, 0.6, -2.9], "r²SCAN": [22.8, 18.0, 13.9, -0.2, 0.7, -3.2]}, "relaxation_volume_Å3": {"HSE06": 14.0, "DD-r²SCAN": 14.3, "r²SCAN": 13.7}, "slopes_of_the_formation_energy": {"meV_per_%_of_biaxial_strain": {"(0 0 1)": {"HSE06": -340, "DD-r²SCAN": -360, "r²SCAN": -332}}, "meV_per_%_of_strain_under_uniaxial_stress": {"[1 0 0]": {"HSE06": -151, "DD-r²SCAN": -160, "r²SCAN": -149}, "[1 1 0]": {"HSE06": -74, "DD-r²SCAN": -79, "r²SCAN": -68}, "[0 1 0]": {"HSE06": -138, "DD-r²SCAN": -145, "r²SCAN": -139}}}}, {"charge": -1, "net_spin_μB": 3, "structure_in_HSE06": {"point_group_within_0.04_Å": "1", "in_words": "One Hf has 4 N at 2.02 to 2.15 Å and 1 Ti at 2.75 Å, and lies 0.17 Å from a site of Al, which in the perfect crystal has 4 neighbours at a mean 1.89 Å. One Ti has 4 N at 2.07 to 2.17 Å, 1 Hf at 2.75 Å and 1 Al at 2.93 Å, and lies 0.21 Å from a site of Al, which in the perfect crystal has 4 neighbours at a mean 1.89 Å. The host's other largest moves are N by 0.38 Å. The largest moments, in μB, are 1.54 on Ti, 0.50 on Hf and 0.12 on Al.", "nearest_atoms_Å": ["Hf -0.70 -1.19 -0.02", "Ti 0.70 1.19 0.02", "N -1.12 0.63 -0.79", "N 0.89 -2.33 -0.66", "N 2.50 0.43 -0.67", "N -0.83 -1.32 2.06", "N 0.74 1.42 2.11", "N -2.48 -2.24 -0.60", "N 0.72 3.27 -0.59", "Al 2.31 -1.27 0.02"]}, "Bader_charges_and_volumes_in_HSE06": "Hf +2.02 e and 12.5 Å³; Ti +1.35 e and 10.9 Å³", "elastic_dipole_eV": {"HSE06": [28.5, 24.2, 13.4, -0.3, 0.6, -2.5], "DD-r²SCAN": [30.0, 25.6, 14.5, -0.2, 0.6, -2.4], "r²SCAN": [27.3, 23.3, 13.4, -0.4, 0.8, -2.5]}, "relaxation_volume_Å3": {"HSE06": 16.2, "DD-r²SCAN": 16.6, "r²SCAN": 15.9}, "relaxation_volume_with_the_Fermi_level_at_the_conduction_band_Å3": {"HSE06": 9.2, "DD-r²SCAN": 9.5, "r²SCAN": 9.2}, "slopes_of_the_formation_energy": {"meV_per_%_of_biaxial_strain": {"(0 0 1)": {"HSE06": -449, "DD-r²SCAN": -473, "r²SCAN": -433}}, "meV_per_%_of_strain_under_uniaxial_stress": {"[1 0 0]": {"HSE06": -187, "DD-r²SCAN": -197, "r²SCAN": -180}, "[1 1 0]": {"HSE06": -118, "DD-r²SCAN": -128, "r²SCAN": -113}, "[0 1 0]": {"HSE06": -174, "DD-r²SCAN": -181, "r²SCAN": -170}}}}], "levels": [{"transition": "(+1/0)", "notes": ["These charges' lowest forms are different centres, on unlike sites, along unlike axes or with their parts exchanged. So this level and its shifts hold only if the defect can move from one to the other."], "above_the_valence_band_eV": {"HSE06": 4.14, "DD-r²SCAN": 4.66, "r²SCAN": 3.54}, "growth_of_its_distance_from_the_valence_band_meV_per_GPa": {"HSE06": 12, "DD-r²SCAN": 13, "r²SCAN": 11}, "growth_of_its_distance_from_the_conduction_band_meV_per_GPa": {"HSE06": 32, "DD-r²SCAN": 31, "r²SCAN": 32}}, {"transition": "(0/-1)", "above_the_valence_band_eV": {"HSE06": 5.02, "DD-r²SCAN": 5.55, "r²SCAN": 4.36}, "growth_of_its_distance_from_the_valence_band_meV_per_GPa": {"HSE06": 14, "DD-r²SCAN": 14, "r²SCAN": 14}, "growth_of_its_distance_from_the_conduction_band_meV_per_GPa": {"HSE06": 30, "DD-r²SCAN": 29, "r²SCAN": 28}}], "agreement_of_the_methods": "Each of the defect's volumes and slopes has 3 methods. Of the 20 that aren't close to zero, they agree on every sign, and their range is a median 6% of the largest size. They agree on the order of the charges' volumes.", "series_in_HSE06": {"hydrostatic_pressure": {"volume_change_%": [-1.5, 0.0, 1.5], "pressure_GPa": [3.27, 0.0, -3.08], "band_gap_eV": [5.761, 5.623, 5.485], "charge_+1": {"change_in_formation_energy_meV": [243, 0, -236], "the_same_at_the_conduction_band_meV": [381, 0, -373], "mean_distance_from_Ti_to_its_4_nearest_N_Å": [1.992, 2.0, 2.009], "mean_distance_from_Hf_to_its_4_nearest_N_Å": [2.026, 2.032, 2.037]}, "charge_0": {"change_in_formation_energy_meV": [281, 0, -274], "mean_distance_from_Hf_to_its_4_nearest_N_Å": [2.046, 2.053, 2.059], "mean_distance_from_Ti_to_its_4_nearest_N_Å": [2.035, 2.046, 2.057]}, "charge_-1": {"change_in_formation_energy_meV": [325, 0, -318], "mean_distance_from_Hf_to_its_4_nearest_N_Å": [2.072, 2.079, 2.085], "mean_distance_from_Ti_to_its_4_nearest_N_Å": [2.092, 2.105, 2.117]}, "(+1/0)_between_different_centres_above_the_valence_band_eV": [4.181, 4.143, 4.105], "(0/-1)_above_the_valence_band_eV": [5.059, 5.016, 4.971]}, "biaxial_strain_on_(0 0 1)": {"strain_%": [-2.0, -1.0, 0.0, 1.0, 2.0], "stress_GPa": [-10.51, -5.05, 0.0, 4.65, 8.92], "volume_change_per_unit_strain": 1.42, "band_gap_eV": [6.014, 5.84, 5.623, 5.405, 5.189], "rise_of_the_valence_top_beyond_its_mean_slope_meV": [28, -2, 0, -4, -15], "charge_+1": {"change_in_formation_energy_meV": [538, 260, 0, -274, -557], "the_same_at_the_conduction_band_meV": [930, 477, 0, -492, -991], "mean_distance_from_Ti_to_its_4_nearest_N_Å": [1.976, 1.988, 2.0, 2.013, 2.026], "mean_distance_from_Hf_to_its_4_nearest_N_Å": [2.014, 2.022, 2.032, 2.042, 2.052]}, "charge_0": {"change_in_formation_energy_meV": [634, 331, 0, -347, -704], "mean_distance_from_Hf_to_its_4_nearest_N_Å": [2.039, 2.046, 2.053, 2.06, 2.069], "mean_distance_from_Ti_to_its_4_nearest_N_Å": [2.024, 2.035, 2.046, 2.059, 2.071]}, "charge_-1": {"change_in_formation_energy_meV": [820, 439, 0, -458, -930], "mean_distance_from_Hf_to_its_4_nearest_N_Å": [2.067, 2.073, 2.079, 2.085, 2.091], "mean_distance_from_Ti_to_its_4_nearest_N_Å": [2.077, 2.09, 2.105, 2.12, 2.137]}, "(+1/0)_between_different_centres_above_the_valence_band_eV": [4.238, 4.214, 4.143, 4.069, 3.996], "(0/-1)_above_the_valence_band_eV": [5.201, 5.124, 5.016, 4.905, 4.789]}, "uniaxial_stress_along_[1 0 0]_unless_another_is_named": {"strain_%": [-1.0, 0.0, 1.0], "stress_GPa": [-3.53, 0.0, 3.35], "volume_change_per_unit_strain": 0.51, "band_gap_eV": [5.698, 5.623, 5.544], "charge_+1": {"direction": ["[1 0 0]", null, "[0 1 0]"], "change_in_formation_energy_meV": [84, 0, -112], "the_same_at_the_conduction_band_meV": [159, 0, -191], "mean_distance_from_Ti_to_its_4_nearest_N_Å": [1.996, 2.0, 2.005], "mean_distance_from_Hf_to_its_4_nearest_N_Å": [2.028, 2.032, 2.035]}, "charge_0": {"direction": ["[1 1 0]", null, "[1 0 0]"], "change_in_formation_energy_meV": [70, 0, -153], "mean_distance_from_Hf_to_its_4_nearest_N_Å": [2.051, 2.053, 2.056], "mean_distance_from_Ti_to_its_4_nearest_N_Å": [2.043, 2.046, 2.051]}, "charge_-1": {"direction": ["[1 1 0]", null, "[1 0 0]"], "change_in_formation_energy_meV": [114, 0, -190], "mean_distance_from_Hf_to_its_4_nearest_N_Å": [2.078, 2.079, 2.082], "mean_distance_from_Ti_to_its_4_nearest_N_Å": [2.1, 2.105, 2.11]}, "(+1/0)_between_different_centres_above_the_valence_band_eV": [4.129, 4.143, 4.102], "(0/-1)_above_the_valence_band_eV": [5.06, 5.016, 4.979]}}, "run_times": ["HSE06 relaxation and search for lower states of the perfect supercell, in the DFT code (300 atoms): 30 s on one H100.", "HSE06 relaxation and search for lower states, in the DFT code, 3 runs (300 atoms): 38 to 57 s each on one H100.", "HSE06 relaxations and searches for lower states under strain of the perfect supercell, in the DFT code, 5 runs (300 atoms): 50 to 97 s each on one H200.", "HSE06 relaxations and searches for lower states under strain, in the DFT code, 3 runs (300 atoms): 278 to 441 s each on one H100.", "DD-r²SCAN relaxation and search for lower states of the perfect supercell, in the DFT code (300 atoms): 43 s on one H200.", "DD-r²SCAN relaxation and search for lower states, in the DFT code, 3 runs (300 atoms): 63 to 87 s each on one H100.", "r²SCAN relaxation and search for lower states of the perfect supercell, in the DFT code (300 atoms): 66 s on 16 vCPUs (AMD EPYC).", "r²SCAN relaxation and search for lower states, in the DFT code, 3 runs (300 atoms): 301 to 546 s each on 16 vCPUs (Intel Xeon 6975P-C, Intel Xeon Platinum 8259CL, Intel Xeon Platinum 8488C)."]}